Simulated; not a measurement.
{"property": "local vibrational modes of a defect", "host": "monoclinic HfO₂", "formula": "HfO2", "defect": "a vacancy of Hf paired with an interstitial H", "symbol": "v_Hf–H_i", "charge": "-1", "space_group_of_the_host": "P2_1/c", "series": ["Local modes of an interstitial H paired with another defect, in monoclinic HfO₂", "Local modes of v_Hf–H_i in monoclinic HfO₂, by charge", "Local modes of v_Hf–H_i(-1) across hosts"], "method": "Every value is calculated by DFT, and not measured, in the plane-wave PAW program VASP 6.6.1, and is in the meta-GGA r²SCAN unless it's under another method's name. The cell has 96 sites, on the lattice of r²SCAN in our DFT code, with one mean-value k-point, a cutoff of 500 eV and the PAW files H_GW, Hf_sv_GW and O_GW_new. Its charge has a uniform background, and its forces no correction for that. Each run began with a rough one in PBEsol, from neutral atoms, whose mismatch in charge can set off a BRMIX warning there. The form and spin that it starts from were the lowest at this charge in HSE06, in a search of many sites, shapes and spins in our DFT code, on an earlier build, in which this charge is stable for some Fermi levels. That leaves out states whose carrier spreads into the host's bands. Such a search misses a lower form in about 4% of cases. r²SCAN relaxed that start, and moved each light atom (H#2 and O#1) by ±0.02 Å along three axes. The other force constants began as the perfect supercell's in r²SCAN, with guessed springs for new bonds. Those that a local mode needs were then calculated, by further moves along it, until at least 95% of it lay along calculated moves. That analysis is by our own code. To compare methods, the screened hybrid HSE06 and the GGAs PBEsol and RPBE were each set to relax the defect in that cell, and to move it there along the highest of those modes, up to three (only the highest of a degenerate set), allowing for a small change in their shape. All keep that one lattice. Each method's own would change its values. A stretch's anharmonic levels solve Schrödinger's equation on r²SCAN's curve along that mode alone. That leaves out its coupling to bends, rotation and the neighbours' own motion, which matters most for H between two atoms or in a strong hydrogen bond. There is no dispersion term, spin–orbit coupling, temperature or zero-point expansion of the lattice.", "lab_check": "For modes of H, r²SCAN passed a check against 43 measured lines, mostly stretches, in Si, Ge, III–V and II–VI compounds and oxides. Taking the anharmonic fundamental where one is given, it was 3.3% off on average and 12% at worst, and its changes between defects in one host were 15% off, with the right sign in all 61 that were over 3%. Ten of those stretches have only a harmonic value, which was 5% too high on average. With the same anharmonic shifts, HSE06 was about 4% off (mostly too high), PBEsol 6% (mostly too low) and RPBE 3%. For modes of heavier atoms, r²SCAN passed a check against 45 measured lines in semiconductors, with none in an oxide. It found no mode for one. Its harmonic values of the rest were 2.0% off on average and 9% at worst, and its changes between defects in one host were 8% off, with the right sign in 269 of the 270 that were over 3%. HSE06 was about 2% off, and PBEsol and RPBE 3 to 4% too low. Over both H and heavier atoms, 45 isotope shifts were 4.6% off. Most of the measured lines were read in abstracts, reviews and tables, and no mode in a gap of the host's bands was among them.", "known_error": "In 95 defects in oxides, nitrides and other crystals with wide gaps, a cell of about twice this size changed local modes by 0.5% on average and 2.6% at most, but for one that relaxed otherwise. A 2×2×2 k-mesh changed those of about 120 defects by 0.2% on average and 3% at most. Harder PAW files at 950 eV changed 115 defects' modes by 0.5% on average and 7% at most. Moving every atom changed three defects' by at most 0.2%. A mode near a band's edge can count as local in one cell and not in another, and one can be missed if it's weakly localised, above all in a gap, or if it lies mostly on a displaced neighbour. Under 1,000 cm⁻¹ HSE06's values, which come from its forces, are now and then rough. ", "definitions": "A local mode here lies outside the perfect crystal's phonon bands (over 1% above their top, or in a gap and 2.5% clear of them), and has at least 30% of its kinetic energy on the light atoms and their neighbours. The defect's other atoms may have modes of their own, which are given apart, and only where they were calculated and lie over 2% above the bands. The point group is that of the atoms within about 3 Å of the defect, to 0.05 Å. Modes that it makes degenerate are given as one, at their mean, since the cell's shape and its k-points can split them, and can lower the point group too. Wavenumbers are harmonic unless they're called anharmonic, and are for each element's commonest isotope. Whether a mode shows in infrared absorption or Raman scattering isn't calculated. A light atom's force constants and own wavenumbers are with every other atom held, along its three principal axes, and aren't lines of a spectrum. Its quartiles are those of the wavenumbers among which its kinetic energy along that axis is shared once all atoms move. Inside the host's bands these are rough, since they rest mostly on the perfect crystal's force constants, and are no sharp lines. A small v is a vacancy.", "notes": ["In the search this charge was stable over less than 0.15 eV of Fermi levels in HSE06, so it may not occur in equilibrium.", "In the search r²SCAN preferred a somewhat different structure, so in r²SCAN this one may be metastable.", "As r²SCAN relaxed it, a distance about the light atoms changed by 0.48 Å, so this may not be the searched form."], "structure_in_r²SCAN": {"shape": "One O lies between the sites, with 1 O at 1.47 Å and 2 Hf at 2.24 to 2.40 Å. One H lies between the sites, with 1 O at 0.97 Å. A 7-fold site of Hf is empty, 2.14 Å from the O and 1.28 Å from the H. A 3-fold site of O is empty, 1.37 Å from the O and 2.55 Å from the H. The two empty sites are 2.04 Å apart. Those two atoms are 2.80 Å apart.", "point_group": "C1", "atoms_Å": {"O#1": "0.000 0.000 0.000", "H#2": "-0.060 -1.751 -1.762", "O#3": "0.860 -1.900 -1.487", "O#4": "0.072 0.967 -1.104", "Hf#5": "-1.371 1.378 0.773", "Hf#6": "1.602 -1.282 0.448", "O#7": "-1.618 -2.392 -3.227"}, "largest_force_left_eV/Å": 0.004}, "electrons_in_r²SCAN": {"net_spin_μB": 0, "least_gap_within_one_spin_at_the_k_point_eV": 3.77, "energies_of_other_net_spins_above_it_unrelaxed_eV": {"2 μB": 3.11}}, "top_of_the_host's_phonon_bands_in_r²SCAN": "820 cm⁻¹, from the force constants of a perfect cell of 144 sites. Those lack the long-range field of the longest longitudinal optical waves, which may lie higher, or in a gap. Without that field a gap among the optical bands can also close, and a mode in it then isn't listed.", "local_modes": [{"r²SCAN_wavenumber_cm⁻¹": 3627, "degeneracy": 1, "lies": "342% above the host's phonon bands", "motion": "It mainly stretches O#3–H#2.", "shares_of_its_kinetic_energy": {"H#2": 0.94, "O#3": 0.06}, "moves_for_a_longest_of_1": {"H#2": "-0.95 0.17 -0.27", "O#3": "0.06 -0.01 0.02"}, "changes_of_bonds_with_those_moves": {"H#2–O#3": 1.06}, "isotopes_in_r²SCAN": [{"change": "D in place of H at H#2", "wavenumber_cm⁻¹": 2641, "shift_cm⁻¹": -985.7, "ratio_of_H's_to_D's": 1.373}, {"change": "¹⁸O in place of ¹⁶O at O#3", "wavenumber_cm⁻¹": 3615, "shift_cm⁻¹": -11.9}], "anharmonic_in_r²SCAN": {"fundamental_cm⁻¹": 3444, "change_from_the_harmonic_%": -5.1, "first_overtone_cm⁻¹": 6696, "fundamental_with_D_cm⁻¹": 2545, "ratio_of_H's_to_D's": 1.353, "change_in_O#3–H#2_in_Å_and_energy_in_eV": ["-0.252 2.907", "-0.126 0.500", "0.000 0.000", "0.126 0.272", "0.252 0.831", "0.378 1.441", "0.504 1.992"]}, "by_method_cm⁻¹": {"r²SCAN": 3627, "HSE06": 3702, "PBEsol": 3474, "RPBE": 3545}, "methods'_range_as_%_of_their_mean": 6.4}, {"r²SCAN_wavenumber_cm⁻¹": 906, "degeneracy": 1, "lies": "10% above the host's phonon bands", "motion": "It's shared by O#1 and H#2.", "shares_of_its_kinetic_energy": {"O#1": 0.34, "H#2": 0.32, "O#4": 0.26, "O#3": 0.06}, "moves_for_a_longest_of_1": {"O#1": "0.06 -0.20 0.15", "H#2": "0.08 -0.71 -0.70", "O#3": "-0.01 0.07 0.08", "O#4": "0.02 0.15 -0.17"}, "changes_of_bonds_with_those_moves": {"O#1–O#4": 0.47, "O#1–Hf#5": 0.12, "O#1–Hf#6": -0.2}, "isotopes_in_r²SCAN": [{"change": "D in place of H at H#2", "wavenumber_cm⁻¹": 900, "shift_cm⁻¹": -6.4, "ratio_of_H's_to_D's": 1.007}, {"change": "¹⁸O in place of ¹⁶O at O#1", "wavenumber_cm⁻¹": 898, "shift_cm⁻¹": -8.1}, {"change": "¹⁸O in place of ¹⁶O at O#4", "wavenumber_cm⁻¹": 899, "shift_cm⁻¹": -7.0}], "by_method_cm⁻¹": {"r²SCAN": 906, "HSE06": 988, "PBEsol": 898, "RPBE": 883}, "methods'_range_as_%_of_their_mean": 11.4}, {"r²SCAN_wavenumber_cm⁻¹": 889, "degeneracy": 1, "lies": "8% above the host's phonon bands", "motion": "It's shared by O#1 and H#2.", "shares_of_its_kinetic_energy": {"H#2": 0.5, "O#1": 0.21, "O#4": 0.18, "O#3": 0.07}, "moves_for_a_longest_of_1": {"O#1": "0.03 -0.11 0.12", "H#2": "-0.09 0.70 0.71", "O#3": "0.01 -0.06 -0.07", "O#4": "0.02 0.10 -0.11"}, "changes_of_bonds_with_those_moves": {"O#1–O#4": 0.31, "O#1–Hf#6": -0.12}, "isotopes_in_r²SCAN": [{"change": "D in place of H at H#2", "no_value": "It then mixes with other modes, or no longer counts as local."}, {"change": "¹⁸O in place of ¹⁶O at O#1", "wavenumber_cm⁻¹": 870, "shift_cm⁻¹": -19.3}, {"change": "¹⁸O in place of ¹⁶O at O#4", "wavenumber_cm⁻¹": 874, "shift_cm⁻¹": -15.1}], "by_method_cm⁻¹": {"r²SCAN": 889, "HSE06": 905, "PBEsol": 850, "RPBE": 857}, "methods'_range_as_%_of_their_mean": 6.3}], "light_atoms_in_r²SCAN": [{"atom": "H#2", "neighbours_Å": {"O#3": 0.972}, "nearest_N_O_or_F_that_it_faces": "O#7, at 2.23 Å from it and 3.07 Å from O#3, with an angle of 143° at the H", "principal_axes": [{"axis": "-0.95 0.17 -0.28", "force_constant_eV/Å²": 45.9, "own_wavenumber_cm⁻¹": 3520, "quartiles_cm⁻¹": [3630, 3630, 3630]}, {"axis": "-0.07 0.72 0.69", "force_constant_eV/Å²": 2.65, "own_wavenumber_cm⁻¹": 846, "quartiles_cm⁻¹": [890, 890, 910]}, {"axis": "0.32 0.67 -0.67", "force_constant_eV/Å²": 1.59, "own_wavenumber_cm⁻¹": 656, "quartiles_cm⁻¹": [660, 690, 700]}], "harmonic_zero_point_energy_saved_by_D_meV": 89}, {"atom": "O#1", "neighbours_Å": {"O#4": 1.469, "Hf#5": 2.092, "Hf#6": 2.1}, "principal_axes": [{"axis": "0.45 -0.79 0.42", "force_constant_eV/Å²": 30.1, "own_wavenumber_cm⁻¹": 716, "quartiles_cm⁻¹": [490, 700, 910]}, {"axis": "-0.63 0.05 0.77", "force_constant_eV/Å²": 17.9, "own_wavenumber_cm⁻¹": 552, "quartiles_cm⁻¹": [310, 580, 650]}, {"axis": "0.63 0.61 0.48", "force_constant_eV/Å²": 4.54, "own_wavenumber_cm⁻¹": 278, "quartiles_cm⁻¹": [210, 270, 290]}]}], "bonds_by_method_Å": {"H#2–O#3": {"r²SCAN": 0.972, "HSE06": 0.968, "PBEsol": 0.986, "RPBE": 0.978}, "H#2···O#7": {"r²SCAN": 2.232, "HSE06": 2.254, "PBEsol": 2.208, "RPBE": 2.155}, "O#1–O#4": {"r²SCAN": 1.469, "HSE06": 1.438, "PBEsol": 1.457, "RPBE": 1.479}}, "host_crystal": {"primitive_cell_Å": ["5.1136 0.0000 -0.0068", "0.0000 5.1816 0.0000", "-0.8647 0.0000 5.2237"], "supercell_matrices": {"96 sites": [[0, 0, -2], [2, 0, 1], [-1, -2, 0]]}}, "run_times": ["r²SCAN relaxation, force constants and local modes, in VASP, in the small cell (96 atoms): 2,843 s on 32 vCPUs (AMD EPYC).", "HSE06 relaxation and displacements, in VASP, in the small cell (96 atoms): 8,595 s on 32 vCPUs (AMD EPYC).", "PBEsol relaxation and displacements, in VASP, in the small cell (96 atoms): 1,417 s on 16 vCPUs (AMD EPYC).", "RPBE relaxation and displacements, in VASP, in the small cell (96 atoms): 1,214 s on 16 vCPUs (AMD EPYC).", "r²SCAN single point at another spin, in VASP, in the small cell (96 atoms): 152 s on 32 vCPUs (AMD EPYC)."]}